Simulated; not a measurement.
{"material": "Pm-3m HoTl(110) on F-43m BP(110)", "family": "metals on semiconductors and insulators", "design": {"substrate": "BP", "film": "HoTl", "fit": 1}, "method": "One abrupt interface between two stoichiometric slabs in vacuum, at 0 K, with the film strained to the substrate. Indices are on the axes of each space group's standard setting. Each crystal was relaxed beforehand in r²SCAN+rVV10 in VASP. The learned potential PET-MAD ranked its faces and endings, and with D3 chose the arrangement, and but for magnetic metals and some other magnets set the film's thinning and inner displacements and each slab's far face, which DFT holds as they are. r²SCAN+rVV10 in our DFT code (PAW, 480 eV, dipole correction) relaxed up to 6 Å on each side of the interface, and the same atoms of each slab alone, for up to three pairs of endings. The values are those of the pair with the highest work of separation less the cost of its two cuts, which is the potential's less what the bare slabs gain in DFT. Band edges are those of the unstrained bulk crystals in HSE06, plus any spin–orbit shift from r²SCAN in VASP, lined up by the atoms' potentials in each slab's middle, and followed to the interface along any field there.", "check_against_measurements": {"summary": "The barriers were compared with published measurements on 249 pairs, whatever face was measured and with a pair's two barriers related by its measured gap, and were 0.45 eV off for electrons and 0.53 for holes (root mean square), with the largest misses on wide gaps. Their differences between two substrates under one metal beat predicting none, though for electrons only narrowly without the gaps of over 5 eV, but those between two metals on one substrate didn't: they were 0.44 eV off against 0.38, though 70% of those measured at 0.2 eV or more had the right sign. The works were compared with those of 62 pairs, mostly from liquid drops on ceramics or glass and then raised by 28% (the median by which the solid metals' calculated surface energies exceed their liquids' measured surface tensions), and were 0.76 J/m² too high on average, most of all on nitrides, SiC and diamond, and their differences were worse than predicting none (1.04 against 0.54 J/m²). The dipole is unchecked. Where two metals' barriers were calculated to differ by 0.65 eV or more, the measured difference was typically a third of that, so a ranking of metals is the calculation's, and may not hold in real contacts. The 25 electron barriers that were calculated at 0.6 eV or less, with 1.5 eV or more for holes, were 0.5 eV too low on average. About a fifth of the library was added after this comparison: most of its magnets, ordered alloys and semimetals, every crystal of over 24 atoms, and those with Pr, Nd or a noble gas. Eleven electron barriers with those metals, seven of them Cr's, were then 0.77 eV off, or 0.43 without Cr on BN, which was 2.2 eV too low. Three more were stopped unfinished.", "properties": {"electron barrier": {"bar": "missed, with an error in a change of substrate of 0.63 eV, against a bar of 0.40 and 1.31 for predicting no change", "least_change_taken_as_resolved": "0.65 eV"}, "hole barrier": {"bar": "missed, with an error in a change of substrate of 0.80 eV, against a bar of 0.40 and 1.71 for predicting no change", "least_change_taken_as_resolved": "0.8 eV"}}, "failed": {"a barrier's change between two metals on one substrate": "an error of 0.44 eV, against a bar of 0.40 and 0.38 for predicting no change", "work of separation": "an error in a change of 1.04 J/m², against a bar of 0.45 and 0.54 for predicting no change"}}, "known_limit": "Against measurements of liquid metals on crystals with a gap, this method's works of separation did worse than predicting no change. They are those of ideal, clean faces, and can be many times the measured ones, above all on diamond, SiC and nitrides. Where our DFT code holds a lanthanide's 4f shell in the core, it uses pslibrary's PAW files with an added f projector. That projector was set by agreement with VASP, so a repeat in VASP isn't wholly independent. Our DFT code often warns that a k-mesh, which is shifted off Γ, lacks the crystal's symmetry. For 107 bulk crystals with that warning, the HSE06 gaps were within 0.1 eV of VASP's. Its effect on the slabs is untested.", "warnings": ["The 4f electrons of Ho are held in the core, as for a trivalent atom, by pslibrary's PAW files with an added f projector that was set by agreement with VASP.", "Nothing tests how far the two crystals would react in time, or whether this interface could be grown. Other faces, endings or oxygen contents can give very different values."], "substrate": {"formula": "BP", "space_group": "F-43m", "lattice_lengths_A": [4.527, 4.527, 4.527], "face": "(110)", "cells_in_the_ending": 1, "outer_planes_before_relaxing": "BP, BP at 1.6 Å", "on_the_relaxed_bare_face": "each element's outermost atom lies at a depth of 0.0 Å for P and 0.5 Å for B", "hse06_gap_eV": 1.95, "r2scan_rvv10_gap_without_spin_orbit_coupling_eV": 1.38, "spin_orbit_coupling_included": false, "bare_ionisation_energy_eV": 6.09, "bare_electron_affinity_eV": 4.14}, "film": {"formula": "HoTl", "space_group": "Pm-3m", "lattice_lengths_A": [3.731, 3.731, 3.731], "face": "(110)", "cells_in_the_ending": 1, "outer_planes_before_relaxing": "HoTl, HoTl at 2.6 Å", "on_the_relaxed_bare_face": "each element's outermost atom lies at a depth of 0.0 Å for Tl and 0.2 Å for Ho", "note": "The lattice lengths are the unstrained crystal's, and the bare levels the strained film's.", "bare_work_function_eV": 3.87}, "fit": "3 cells of HoTl(110) on 4 of BP(110), with [1-11] along [1-10], in 58.0 Å² and 142 atoms; the film is strained by −0.9% and −0.9% in the plane and +1.1% along its normal", "values": {"electron_barrier_eV": 1.27, "hole_barrier_eV": 0.68, "work_of_separation_J_per_m2": 2.12, "shortest_distance_across_A": 2.55, "interface_dipole_eV": -1.53}, "standard_errors": {}, "definitions": {"electron_barrier_eV": "The substrate's conduction edge less the Fermi level.", "hole_barrier_eV": "The Fermi level less the substrate's valence edge.", "work_of_separation_J_per_m2": "The energy to part the interface into two relaxed slabs, with the film still strained.", "shortest_distance_across_A": "The shortest distance between an atom of the substrate and one of the film.", "interface_dipole_eV": "How far joining raises the film's levels against the substrate's, from where a common vacuum level puts them."}, "search": ["the learned potential PET-MAD, with D3's dispersion, relaxed 32 placings, and has a work of separation of 2.14 J/m² for this one", "BP ends, before relaxing and in one cell of its face, in BP, BP at 1.6 Å", "HoTl ends, before relaxing and in one cell of its face, in HoTl, HoTl at 2.6 Å", "the potential has no spin, and was given Y in place of Ho"], "other_endings": [], "bonding": "shortest distance across 2.55 Å (Ho–B, the film's atom first); contacts within 1.17 times their covalent radii and 0.7 Å of both atoms' shortest: Ho–B 8.6 per nm² at 2.55–3.22 Å, Tl–B 1.7 per nm² at 2.61 Å, Ho–P 10.4 per nm² at 2.68–3.07 Å, Tl–P 3.5 per nm² at 2.89–2.92 Å", "structure": {"cell_A": [[6.402, 0.0, 0.0], [0.0, 9.054, 0.0], [0.0, 0.0, 48.0]], "symbols": "B P B P B P B P B P B P B P B P B P B P B P B P B P B P B P B P B P B P B P B P B P B P B P B P B P B P B P B P B P B P B P B P B P B P B P B P B P B P B P B P B P B P B P B P B P B P B P B P B P B P B P B P B P B P B P B P Ho Tl Ho Tl Ho Tl Ho Tl Ho Tl Ho Tl Ho Tl Ho Tl Ho Tl Ho Tl Ho Tl Ho Tl Ho Tl Ho Tl Ho Tl", "substrate_atoms": 112, "positions_from_the_learned_potential_A": [[1.6, 2.03, 7.38], [0.0, 1.09, 6.91], [0.0, 0.0, 8.63], [1.6, 3.43, 8.65], [1.6, 2.26, 10.27], [0.0, 1.13, 10.25], [0.0, 0.0, 11.86], [1.6, 3.4, 11.86], [1.6, 2.26, 13.46], [0.0, 1.13, 13.46], [0.0, 0.0, 15.06], [1.6, 3.4, 15.06], [1.6, 2.26, 16.66], [0.0, 1.13, 16.66], [0.0, 0.0, 18.26], [1.6, 3.4, 18.26], [1.6, 2.26, 19.86], [0.0, 1.13, 19.86], [0.0, 0.0, 21.46], [1.6, 3.4, 21.46], [1.6, 2.26, 23.06], [0.0, 1.13, 23.07], [0.01, 9.05, 24.68], [1.6, 3.4, 24.65], [1.59, 2.26, 26.25], [0.01, 1.13, 26.31], [0.02, 9.0, 27.85], [1.58, 3.42, 27.88], [1.6, 6.56, 7.38], [0.0, 5.61, 6.91], [0.0, 4.53, 8.63], [1.6, 7.95, 8.65], [1.6, 6.79, 10.27], [0.0, 5.66, 10.25], [0.0, 4.53, 11.86], [1.6, 7.92, 11.86], [1.6, 6.79, 13.46], [0.0, 5.66, 13.46], [0.0, 4.53, 15.06], [1.6, 7.92, 15.06], [1.6, 6.79, 16.66], [0.0, 5.66, 16.66], [0.0, 4.53, 18.26], [1.6, 7.92, 18.26], [1.6, 6.79, 19.86], [0.0, 5.66, 19.86], [0.0, 4.53, 21.46], [1.6, 7.92, 21.46], [1.6, 6.79, 23.06], [6.4, 5.66, 23.06], [6.4, 4.53, 24.66], [1.6, 7.92, 24.67], [1.61, 6.77, 26.27], [6.39, 5.66, 26.29], [6.34, 4.49, 27.83], [1.66, 7.9, 27.94], [4.8, 2.03, 7.38], [3.2, 1.09, 6.91], [3.2, 0.0, 8.63], [4.8, 3.43, 8.65], [4.8, 2.26, 10.27], [3.2, 1.13, 10.25], [3.2, 0.0, 11.86], [4.8, 3.4, 11.86], [4.8, 2.26, 13.46], [3.2, 1.13, 13.46], [3.2, 0.0, 15.06], [4.8, 3.4, 15.06], [4.8, 2.26, 16.66], [3.2, 1.13, 16.66], [3.2, 0.0, 18.26], [4.8, 3.4, 18.26], [4.8, 2.26, 19.86], [3.2, 1.13, 19.86], [3.2, 0.0, 21.46], [4.8, 3.4, 21.46], [4.8, 2.26, 23.05], [3.2, 1.13, 23.05], [3.19, 0.0, 24.65], [4.81, 3.39, 24.64], [4.8, 2.23, 26.21], [3.19, 1.15, 26.25], [3.23, 9.03, 27.74], [4.75, 3.35, 27.78], [4.8, 6.56, 7.38], [3.2, 5.61, 6.91], [3.2, 4.53, 8.63], [4.8, 7.95, 8.65], [4.8, 6.79, 10.27], [3.2, 5.66, 10.25], [3.2, 4.53, 11.86], [4.8, 7.92, 11.86], [4.8, 6.79, 13.46], [3.2, 5.66, 13.46], [3.2, 4.53, 15.06], [4.8, 7.92, 15.06], [4.8, 6.79, 16.66], [3.2, 5.66, 16.66], [3.2, 4.53, 18.26], [4.8, 7.92, 18.26], [4.8, 6.79, 19.86], [3.2, 5.66, 19.86], [3.2, 4.53, 21.46], [4.8, 7.92, 21.46], [4.8, 6.79, 23.06], [3.2, 5.66, 23.06], [3.2, 4.52, 24.65], [4.8, 7.92, 24.65], [4.79, 6.76, 26.23], [3.19, 5.66, 26.26], [3.21, 4.52, 27.8], [4.82, 7.94, 27.79], [1.64, 5.48, 40.99], [4.85, 5.48, 41.09], [3.78, 3.98, 38.26], [2.71, 7.0, 38.27], [1.64, 5.49, 35.57], [4.84, 5.49, 35.57], [3.88, 4.0, 32.75], [2.68, 6.91, 32.88], [1.62, 5.55, 29.78], [4.82, 5.54, 29.81], [3.78, 8.5, 40.99], [0.58, 8.5, 41.09], [5.91, 7.0, 38.26], [4.85, 0.96, 38.27], [3.78, 8.51, 35.57], [0.58, 8.51, 35.57], [5.88, 6.94, 32.84], [4.91, 1.0, 32.88], [3.64, 8.41, 30.18], [0.39, 8.62, 30.46], [5.91, 2.46, 40.99], [2.72, 2.46, 41.09], [1.65, 0.96, 38.26], [0.58, 3.98, 38.27], [5.91, 2.47, 35.57], [2.71, 2.47, 35.57], [1.71, 0.98, 32.97], [0.69, 4.01, 32.73], [6.18, 2.51, 29.91], [2.99, 2.31, 30.17]], "relaxed_positions_A": [[1.6, 2.03, 7.38], [0.0, 1.09, 6.91], [0.0, 0.0, 8.63], [1.6, 3.43, 8.65], [1.6, 2.26, 10.27], [0.0, 1.13, 10.25], [0.0, 0.0, 11.86], [1.6, 3.4, 11.86], [1.6, 2.26, 13.46], [0.0, 1.13, 13.46], [0.0, 0.0, 15.06], [1.6, 3.4, 15.06], [1.6, 2.26, 16.66], [0.0, 1.13, 16.66], [0.0, 0.0, 18.26], [1.6, 3.4, 18.26], [1.6, 2.26, 19.86], [0.0, 1.13, 19.86], [0.0, 0.0, 21.46], [1.6, 3.4, 21.46], [1.6, 2.26, 23.06], [0.0, 1.13, 23.08], [0.0, 9.05, 24.7], [1.6, 3.41, 24.66], [1.6, 2.27, 26.25], [0.01, 1.14, 26.33], [0.01, 9.02, 27.91], [1.59, 3.4, 27.89], [1.6, 6.56, 7.38], [0.0, 5.61, 6.91], [0.0, 4.53, 8.63], [1.6, 7.95, 8.65], [1.6, 6.79, 10.27], [0.0, 5.66, 10.25], [0.0, 4.53, 11.86], [1.6, 7.92, 11.86], [1.6, 6.79, 13.46], [0.0, 5.66, 13.46], [0.0, 4.53, 15.06], [1.6, 7.92, 15.06], [1.6, 6.79, 16.66], [0.0, 5.66, 16.66], [0.0, 4.53, 18.26], [1.6, 7.92, 18.26], [1.6, 6.79, 19.86], [0.0, 5.66, 19.86], [0.0, 4.53, 21.46], [1.6, 7.92, 21.46], [1.6, 6.79, 23.07], [6.4, 5.66, 23.07], [6.4, 4.53, 24.68], [1.6, 7.92, 24.68], [1.61, 6.78, 26.29], [6.4, 5.67, 26.31], [6.34, 4.49, 27.88], [1.66, 7.92, 27.93], [4.8, 2.03, 7.38], [3.2, 1.09, 6.91], [3.2, 0.0, 8.63], [4.8, 3.43, 8.65], [4.8, 2.26, 10.27], [3.2, 1.13, 10.25], [3.2, 0.0, 11.86], [4.8, 3.4, 11.86], [4.8, 2.26, 13.46], [3.2, 1.13, 13.46], [3.2, 0.0, 15.06], [4.8, 3.4, 15.06], [4.8, 2.26, 16.66], [3.2, 1.13, 16.66], [3.2, 0.0, 18.26], [4.8, 3.4, 18.26], [4.8, 2.26, 19.86], [3.2, 1.13, 19.86], [3.2, 0.0, 21.46], [4.8, 3.4, 21.46], [4.8, 2.26, 23.05], [3.2, 1.13, 23.07], [3.19, 0.0, 24.67], [4.81, 3.39, 24.64], [4.8, 2.24, 26.21], [3.2, 1.15, 26.27], [3.22, 9.08, 27.8], [4.76, 3.35, 27.77], [4.8, 6.56, 7.38], [3.2, 5.61, 6.91], [3.2, 4.53, 8.63], [4.8, 7.95, 8.65], [4.8, 6.79, 10.27], [3.2, 5.66, 10.25], [3.2, 4.53, 11.86], [4.8, 7.92, 11.86], [4.8, 6.79, 13.46], [3.2, 5.66, 13.46], [3.2, 4.53, 15.06], [4.8, 7.92, 15.06], [4.8, 6.79, 16.66], [3.2, 5.66, 16.66], [3.2, 4.53, 18.26], [4.8, 7.92, 18.26], [4.8, 6.79, 19.86], [3.2, 5.66, 19.86], [3.2, 4.53, 21.46], [4.8, 7.92, 21.46], [4.8, 6.8, 23.06], [3.2, 5.66, 23.06], [3.21, 4.53, 24.66], [4.8, 7.92, 24.67], [4.79, 6.78, 26.25], [3.2, 5.66, 26.27], [3.22, 4.53, 27.83], [4.81, 7.96, 27.81], [1.67, 5.38, 40.87], [4.88, 5.37, 40.97], [3.81, 3.88, 38.14], [2.74, 6.9, 38.15], [1.67, 5.39, 35.45], [4.87, 5.39, 35.45], [3.83, 3.87, 32.62], [2.68, 6.8, 32.82], [1.6, 5.57, 29.71], [4.78, 5.52, 29.84], [3.8, 8.39, 40.87], [0.61, 8.39, 40.97], [5.94, 6.9, 38.14], [4.87, 0.86, 38.15], [3.8, 8.41, 35.45], [0.6, 8.41, 35.45], [5.89, 6.83, 32.7], [4.92, 0.9, 32.82], [3.68, 8.36, 30.2], [0.41, 8.65, 30.46], [5.94, 2.36, 40.87], [2.74, 2.36, 40.97], [1.67, 0.86, 38.14], [0.61, 3.88, 38.15], [5.94, 2.37, 35.45], [2.74, 2.37, 35.45], [1.72, 0.9, 32.89], [0.63, 3.93, 32.67], [6.16, 2.5, 29.89], [2.96, 2.22, 30.14]], "largest_force_eV_per_A": 0.022}, "run_times": ["structure search with the learned potential PET-MAD and D3 (142 atoms): 259 s on 16 vCPUs (Intel Xeon).", "r²SCAN+rVV10 potentials and edges of a bulk crystal in our DFT code (2 atoms): 6 s on 16 vCPUs (Intel Xeon).", "HSE06 band edges of a bulk crystal in our DFT code (2 atoms): 7 s on 16 vCPUs (Intel Xeon).", "r²SCAN+rVV10 relaxation of a slab in our DFT code, 3 runs (30 to 142 atoms): 26 to 270 s each on 16 vCPUs (AMD EPYC, Intel Xeon).", "r²SCAN+rVV10 single point of a slab in our DFT code, 3 runs (30 to 142 atoms): 52 to 252 s each on 16 vCPUs (AMD EPYC, Intel Xeon)."]}